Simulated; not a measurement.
{"material": "Pm-3m ZrRu(110) on Pnma YF₃(111)", "family": "metals on semiconductors and insulators", "design": {"substrate": "YF3", "film": "ZrRu", "fit": 1}, "method": "One abrupt interface between two stoichiometric slabs in vacuum, at 0 K, with the film strained to the substrate. Indices are on the axes of each space group's standard setting. Each crystal was relaxed beforehand in r²SCAN+rVV10 in VASP. The learned potential PET-MAD ranked its faces and endings, and with D3 chose the arrangement, and but for magnetic metals and some other magnets set the film's thinning and inner displacements and each slab's far face, which DFT holds as they are. r²SCAN+rVV10 in our DFT code (PAW, 480 eV, dipole correction) relaxed up to 6 Å on each side of the interface, and the same atoms of each slab alone, for up to three pairs of endings. The values are those of the pair with the highest work of separation less the cost of its two cuts, which is the potential's less what the bare slabs gain in DFT. Band edges are those of the unstrained bulk crystals in HSE06, plus any spin–orbit shift from r²SCAN in VASP, lined up by the atoms' potentials in each slab's middle, and followed to the interface along any field there.", "check_against_measurements": {"summary": "The barriers were compared with published measurements on 249 pairs, whatever face was measured and with a pair's two barriers related by its measured gap, and were 0.45 eV off for electrons and 0.53 for holes (root mean square), with the largest misses on wide gaps. Their differences between two substrates under one metal beat predicting none, though for electrons only narrowly without the gaps of over 5 eV, but those between two metals on one substrate didn't: they were 0.44 eV off against 0.38, though 70% of those measured at 0.2 eV or more had the right sign. The works were compared with those of 62 pairs, mostly from liquid drops on ceramics or glass and then raised by 28% (the median by which the solid metals' calculated surface energies exceed their liquids' measured surface tensions), and were 0.76 J/m² too high on average, most of all on nitrides, SiC and diamond, and their differences were worse than predicting none (1.04 against 0.54 J/m²). The dipole is unchecked. Where two metals' barriers were calculated to differ by 0.65 eV or more, the measured difference was typically a third of that, so a ranking of metals is the calculation's, and may not hold in real contacts. The 25 electron barriers that were calculated at 0.6 eV or less, with 1.5 eV or more for holes, were 0.5 eV too low on average. About a fifth of the library was added after this comparison: most of its magnets, ordered alloys and semimetals, every crystal of over 24 atoms, and those with Pr, Nd or a noble gas. Eleven electron barriers with those metals, seven of them Cr's, were then 0.77 eV off, or 0.43 without Cr on BN, which was 2.2 eV too low. Three more were stopped unfinished.", "properties": {"electron barrier": {"bar": "missed, with an error in a change of substrate of 0.63 eV, against a bar of 0.40 and 1.31 for predicting no change", "least_change_taken_as_resolved": "0.65 eV"}, "hole barrier": {"bar": "missed, with an error in a change of substrate of 0.80 eV, against a bar of 0.40 and 1.71 for predicting no change", "least_change_taken_as_resolved": "0.8 eV"}}, "failed": {"a barrier's change between two metals on one substrate": "an error of 0.44 eV, against a bar of 0.40 and 0.38 for predicting no change", "work of separation": "an error in a change of 1.04 J/m², against a bar of 0.45 and 0.54 for predicting no change"}}, "known_limit": "Against measurements of liquid metals on crystals with a gap, this method's works of separation did worse than predicting no change. They are those of ideal, clean faces, and can be many times the measured ones, above all on diamond, SiC and nitrides.", "warnings": ["Nothing tests how far the two crystals would react in time, or whether this interface could be grown. Other faces, endings or oxygen contents can give very different values."], "caution": "Some of these results are doubtful; see the notes after them.", "substrate": {"formula": "YF3", "space_group": "Pnma", "lattice_lengths_A": [6.37, 6.835, 4.34], "face": "(111)", "cells_in_the_ending": 1, "outer_planes_before_relaxing": "F, F₃ at 0.5 Å, YF₂ at 1.1 Å, Y at 1.4 Å (the cut goes through a plane of F₂, and leaves it partly filled, with F)", "on_the_relaxed_bare_face": "each element's outermost atom lies at a depth of 0.0 Å for F and 1.0 Å for Y", "hse06_gap_eV": 10.31, "r2scan_rvv10_gap_without_spin_orbit_coupling_eV": 8.72, "spin_orbit_coupling_included": true, "bare_ionisation_energy_eV": 10.43, "bare_electron_affinity_eV": 0.11}, "film": {"formula": "ZrRu", "space_group": "Pm-3m", "lattice_lengths_A": [3.254, 3.254, 3.254], "face": "(110)", "cells_in_the_ending": 1, "outer_planes_before_relaxing": "ZrRu, ZrRu at 2.3 Å", "on_the_relaxed_bare_face": "each element's outermost atom lies at a depth of 0.0 Å for Zr and 0.2 Å for Ru", "note": "The lattice lengths are the unstrained crystal's, and the bare levels the strained film's.", "bare_work_function_eV": 4.32}, "fit": "4 cells of ZrRu(110) on 1 of YF₃(111), with [1-1-2] along [10-1], in 59.5 Å² and 136 atoms; the film is strained by +2.8% and −3.4% in the plane and −0.2% along its normal", "values": {"electron_barrier_eV": 3.58, "hole_barrier_eV": 6.73, "work_of_separation_J_per_m2": 1.29, "shortest_distance_across_A": 2.14, "interface_dipole_eV": 0.62}, "standard_errors": {}, "definitions": {"electron_barrier_eV": "The substrate's conduction edge less the Fermi level.", "hole_barrier_eV": "The Fermi level less the substrate's valence edge.", "work_of_separation_J_per_m2": "The energy to part the interface into two relaxed slabs, with the film still strained.", "shortest_distance_across_A": "The shortest distance between an atom of the substrate and one of the film.", "interface_dipole_eV": "How far joining raises the film's levels against the substrate's, from where a common vacuum level puts them."}, "search": ["the learned potential PET-MAD, with D3's dispersion, relaxed 32 placings, and has a work of separation of 1.59 J/m² for this one", "YF₃ ends, before relaxing and in one cell of its face, in F, F₃ at 0.5 Å, YF₂ at 1.1 Å, Y at 1.4 Å (the cut goes through a plane of F₂, and leaves it partly filled, with F)", "ZrRu ends, before relaxing and in one cell of its face, in ZrRu, ZrRu at 2.3 Å"], "other_endings": [], "bonding": "shortest distance across 2.14 Å (Zr–F, the film's atom first); contacts within 1.17 times their covalent radii and 0.7 Å of both atoms' shortest: Zr–F 6.7 per nm² at 2.14–2.29 Å, Ru–Y 5.0 per nm² at 2.99–3.92 Å", "structure": {"cell_A": [[7.708, 0.0, 0.0], [2.443, 7.719, 0.0], [0.0, 0.0, 43.2]], "symbols": "F F F F Y F F Y Y F F Y F F F F F F F F Y F F Y Y F F Y F F F F F F F F Y F F Y Y F F Y F F F F F F F F Y F F Y Y F F Y F F F F F F F F Y F F Y Y F F Y F F F F F F F F Y F F Y Y F F Y F F F F Zr Ru Zr Ru Zr Ru Zr Ru Zr Ru Zr Ru Zr Ru Zr Ru Zr Ru Zr Ru Zr Ru Zr Ru Zr Ru Zr Ru Zr Ru Zr Ru Zr Ru Zr Ru Zr Ru Zr Ru", "substrate_atoms": 96, "positions_from_the_learned_potential_A": [[3.55, 3.01, 6.62], [8.06, 5.27, 6.89], [5.99, 7.61, 7.19], [1.35, 1.55, 7.22], [1.57, 3.66, 7.66], [9.6, 7.42, 7.79], [3.41, 5.2, 7.69], [4.97, 3.54, 8.15], [4.04, 7.31, 8.3], [5.76, 5.55, 8.51], [7.2, 3.18, 8.44], [7.6, 6.91, 8.53], [5.39, 1.49, 8.9], [3.03, 2.95, 9.24], [8.95, 5.17, 9.3], [3.29, 0.2, 9.74], [0.93, 1.13, 9.82], [5.36, 3.68, 10.32], [3.67, 6.12, 10.34], [8.9, 7.48, 10.45], [6.76, 1.97, 10.81], [7.04, 5.76, 10.97], [8.6, 3.32, 11.01], [2.61, 1.8, 11.22], [9.2, 5.49, 11.54], [3.21, 3.95, 11.73], [4.8, 1.48, 11.84], [5.08, 5.28, 11.96], [5.33, 7.52, 12.28], [0.53, 1.19, 12.39], [6.51, 3.55, 12.5], [3.23, 6.2, 12.94], [8.61, 7.13, 13.03], [2.89, 2.06, 13.47], [8.87, 4.43, 13.57], [6.51, 5.81, 13.68], [4.32, 0.35, 13.99], [4.6, 4.14, 14.11], [6.17, 1.67, 14.22], [0.16, 0.14, 14.39], [6.79, 3.81, 14.75], [0.78, 2.27, 14.92], [4.8, 7.52, 15.03], [2.63, 3.6, 15.15], [2.89, 5.85, 15.46], [8.23, 7.24, 15.57], [4.06, 1.88, 15.67], [8.49, 4.54, 16.11], [6.17, 5.46, 16.2], [0.45, 0.4, 16.64], [6.43, 2.76, 16.75], [4.06, 4.14, 16.86], [4.32, 6.4, 17.17], [2.16, 2.48, 17.29], [3.72, 0.01, 17.39], [7.87, 6.19, 17.57], [4.35, 2.14, 17.92], [6.05, 0.61, 18.1], [2.35, 5.86, 18.2], [7.9, 1.93, 18.32], [8.15, 4.19, 18.63], [5.79, 5.57, 18.74], [1.62, 0.22, 18.85], [6.05, 2.87, 19.29], [3.72, 3.8, 19.38], [8.15, 6.45, 19.82], [3.98, 1.09, 19.92], [1.64, 2.48, 20.05], [1.9, 4.73, 20.3], [7.44, 0.84, 20.52], [3.75, 6.05, 20.57], [5.45, 4.52, 20.73], [1.94, 0.47, 21.07], [6.07, 6.66, 21.31], [7.64, 4.18, 21.4], [5.46, 0.31, 21.45], [5.75, 2.52, 21.88], [3.42, 3.9, 21.94], [9.33, 6.34, 21.97], [3.65, 1.2, 22.54], [1.35, 2.09, 22.56], [5.77, 4.76, 23.06], [3.98, 7.09, 23.07], [6.84, 0.85, 23.4], [7.27, 3.08, 23.51], [7.43, 6.92, 23.63], [1.44, 4.39, 23.57], [3.06, 2.86, 23.97], [9.59, 6.49, 24.15], [3.64, 5.0, 24.53], [5.32, 2.81, 24.85], [5.5, 6.34, 24.66], [3.2, 0.86, 25.08], [1.05, 2.4, 25.04], [7.28, 4.79, 25.1], [3.37, 7.41, 25.44], [8.0, 4.86, 36.58], [8.05, 1.96, 36.33], [1.61, 2.93, 34.27], [6.73, 3.89, 34.25], [8.0, 4.86, 31.94], [8.04, 1.96, 31.94], [1.59, 2.95, 29.6], [6.72, 3.89, 29.63], [7.95, 4.9, 27.19], [7.98, 2.12, 27.51], [5.47, 2.93, 36.58], [5.51, 0.03, 36.33], [6.78, 1.0, 34.27], [4.19, 1.96, 34.25], [5.46, 2.93, 31.94], [5.5, 0.03, 31.94], [6.76, 1.04, 29.59], [4.19, 1.96, 29.6], [5.43, 2.95, 27.1], [5.51, 0.03, 27.49], [2.93, 1.0, 36.58], [5.42, 5.82, 36.33], [6.69, 6.79, 34.27], [1.65, 0.03, 34.25], [2.92, 1.0, 31.94], [5.41, 5.82, 31.94], [6.71, 6.79, 29.63], [1.65, 0.05, 29.64], [2.99, 1.01, 27.27], [5.43, 5.81, 27.6], [2.83, 6.79, 36.58], [2.88, 3.89, 36.33], [4.15, 4.86, 34.27], [9.27, 5.82, 34.25], [2.83, 6.79, 31.94], [2.87, 3.89, 31.94], [4.16, 4.8, 29.65], [9.26, 5.82, 29.66], [2.87, 6.73, 27.41], [2.87, 3.91, 27.52]], "relaxed_positions_A": [[3.55, 3.01, 6.62], [8.06, 5.27, 6.89], [5.99, 7.61, 7.19], [1.35, 1.55, 7.22], [1.57, 3.66, 7.66], [9.6, 7.42, 7.79], [3.41, 5.2, 7.69], [4.97, 3.54, 8.15], [4.04, 7.31, 8.3], [5.76, 5.55, 8.51], [7.2, 3.18, 8.44], [7.6, 6.91, 8.53], [5.39, 1.49, 8.9], [3.03, 2.95, 9.24], [8.95, 5.17, 9.3], [3.29, 0.2, 9.74], [0.93, 1.13, 9.82], [5.36, 3.68, 10.32], [3.67, 6.12, 10.34], [8.9, 7.48, 10.45], [6.76, 1.97, 10.81], [7.04, 5.76, 10.97], [8.6, 3.32, 11.01], [2.61, 1.8, 11.22], [9.2, 5.49, 11.54], [3.21, 3.95, 11.73], [4.8, 1.48, 11.84], [5.08, 5.28, 11.96], [5.33, 7.52, 12.28], [0.53, 1.19, 12.39], [6.51, 3.55, 12.5], [3.23, 6.2, 12.94], [8.61, 7.13, 13.03], [2.89, 2.06, 13.47], [8.87, 4.43, 13.57], [6.51, 5.81, 13.68], [4.32, 0.35, 13.99], [4.6, 4.14, 14.11], [6.17, 1.67, 14.22], [0.16, 0.14, 14.39], [6.79, 3.81, 14.75], [0.78, 2.27, 14.92], [4.8, 7.52, 15.03], [2.63, 3.6, 15.15], [2.89, 5.85, 15.46], [8.23, 7.24, 15.57], [4.06, 1.88, 15.67], [8.49, 4.54, 16.11], [6.17, 5.46, 16.2], [0.45, 0.4, 16.64], [6.43, 2.76, 16.75], [4.06, 4.14, 16.86], [4.32, 6.4, 17.17], [2.16, 2.48, 17.29], [3.72, 0.01, 17.39], [7.87, 6.19, 17.57], [4.35, 2.14, 17.92], [6.05, 0.61, 18.1], [2.35, 5.86, 18.2], [7.9, 1.93, 18.32], [8.15, 4.19, 18.63], [5.79, 5.57, 18.74], [1.62, 0.22, 18.85], [6.05, 2.87, 19.29], [3.72, 3.8, 19.38], [8.15, 6.45, 19.82], [3.98, 1.09, 19.92], [1.63, 2.48, 20.02], [1.89, 4.72, 20.34], [7.43, 0.82, 20.49], [3.73, 6.05, 20.55], [5.42, 4.52, 20.76], [1.93, 0.48, 21.1], [6.05, 6.66, 21.27], [7.62, 4.18, 21.35], [5.44, 0.29, 21.49], [5.74, 2.51, 21.85], [3.4, 3.88, 21.92], [9.32, 6.32, 21.96], [3.63, 1.22, 22.53], [1.3, 2.08, 22.55], [5.77, 4.75, 23.02], [3.98, 7.12, 23.03], [6.81, 0.83, 23.37], [7.23, 3.06, 23.51], [7.39, 6.9, 23.58], [1.39, 4.37, 23.54], [3.01, 2.85, 24.03], [9.54, 6.46, 24.17], [3.62, 5.0, 24.4], [5.29, 2.81, 24.84], [5.46, 6.32, 24.65], [3.17, 0.84, 25.08], [0.97, 2.35, 25.03], [7.26, 4.79, 25.1], [3.36, 7.36, 25.42], [8.04, 4.85, 36.58], [8.08, 1.95, 36.34], [1.64, 2.92, 34.27], [6.76, 3.88, 34.26], [8.03, 4.85, 31.94], [8.07, 1.96, 31.94], [1.62, 2.94, 29.61], [6.75, 3.87, 29.67], [7.98, 4.89, 27.21], [8.0, 2.14, 27.49], [5.5, 2.92, 36.58], [5.54, 0.02, 36.34], [6.81, 0.99, 34.27], [4.22, 1.95, 34.26], [5.49, 2.92, 31.94], [5.54, 0.03, 31.94], [6.79, 1.03, 29.6], [4.21, 1.96, 29.65], [5.41, 2.96, 27.12], [5.53, 0.02, 27.52], [2.96, 0.99, 36.58], [5.45, 5.81, 36.34], [6.72, 6.78, 34.27], [1.68, 0.02, 34.26], [2.95, 0.99, 31.94], [5.44, 5.82, 31.94], [6.73, 6.78, 29.65], [1.68, 0.04, 29.68], [3.02, 1.0, 27.29], [5.44, 5.8, 27.6], [2.87, 6.78, 36.58], [2.91, 3.88, 36.34], [4.18, 4.85, 34.27], [9.3, 5.81, 34.26], [2.86, 6.78, 31.94], [2.9, 3.89, 31.94], [4.18, 4.81, 29.66], [9.29, 5.81, 29.69], [2.87, 6.74, 27.41], [2.88, 3.92, 27.52]], "largest_force_eV_per_A": 0.021}, "notes_on_the_results": {"warnings": ["YF₃'s bare levels, and so the dipole, are those of its partly filled plane, and may be far from a real surface's. So may the line-up, where the crystals hardly bond."]}, "run_times": ["structure search with the learned potential PET-MAD and D3 (136 atoms): 373 s on 16 vCPUs (AMD EPYC).", "r²SCAN+rVV10 potentials and edges of a bulk crystal in our DFT code (16 atoms): 5 s on 16 vCPUs (AMD EPYC).", "HSE06 band edges of a bulk crystal in our DFT code (16 atoms): 9 s on 16 vCPUs (Intel Xeon).", "r²SCAN+rVV10 relaxation of a slab in our DFT code, 3 runs (40 to 136 atoms): 72 to 234 s each on 16 vCPUs (AMD EPYC, Intel Xeon).", "r²SCAN+rVV10 single point of a slab in our DFT code, 3 runs (40 to 136 atoms): 67 to 277 s each on 16 vCPUs (Intel Xeon)."]}